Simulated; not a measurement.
{"material": "Pca2₁ CoAsS(010) on Pm-3m SrTiO₃(100)", "family": "junctions of semiconductors and insulators", "design": {"substrate": "SrTiO3", "film": "CoAsS", "fit": 1}, "method": "One abrupt interface between two stoichiometric slabs in vacuum, at 0 K, with the film strained to the substrate. Indices are on the axes of each space group's standard setting. Each crystal was relaxed beforehand in r²SCAN+rVV10 in VASP. The learned potential PET-MAD ranked its faces and endings, and with D3 chose the arrangement, and but for magnetic metals and some other magnets set the film's thinning and inner displacements and each slab's far face, which DFT holds as they are. r²SCAN+rVV10 in our DFT code (PAW, 480 eV, dipole correction) relaxed up to 6 Å on each side of the interface, and the same atoms of each slab alone, for up to three pairs of endings. The values are those of the pair with the highest work of separation less the cost of its two cuts, which is the potential's less what the bare slabs gain in DFT. Band edges are those of the unstrained bulk crystals in HSE06, plus any spin–orbit shift from r²SCAN in VASP, lined up by the atoms' potentials in each slab's middle, and followed to the interface along any field there.", "check_against_measurements": {"summary": "The valence offsets were compared with published measurements on 103 pairs, whatever face was measured, and the conduction offsets on 40, many of them derived from measured gaps. They were 0.91 and 0.93 eV off (root mean square). Half of the valence offsets were within 0.38 eV, but 19 missed by over 1 eV, and the worst by 3.9 eV. Sorted afterwards, those with a face that is said to be made neutral by a partly filled plane, or with a warning of a field, did no better than predicting no change, and those with a gap of over 6 eV were about 1.2 eV off. The work and the dipole are unchecked. About a fifth of the library was added after this comparison: most of its magnets, ordered alloys and semimetals, every crystal of over 24 atoms, and those with Pr, Nd or a noble gas.", "properties": {"valence offset": {"bar": "missed, with a mean error in a change of 0.92 eV, against a bar of 0.35 and 1.76 for predicting no change", "least_change_taken_as_resolved": "0.95 eV"}, "conduction offset": {"bar": "missed, with a mean error in a change of 0.70 eV, against a bar of 0.35 and 1.42 for predicting no change", "least_change_taken_as_resolved": "0.95 eV"}}}, "warnings": ["Nothing tests how far the two crystals would react in time, or whether this interface could be grown. Other faces, endings or oxygen contents can give very different values."], "substrate": {"formula": "SrTiO3", "space_group": "Pm-3m", "lattice_lengths_A": [3.902, 3.902, 3.902], "face": "(100)", "cells_in_the_ending": 1, "outer_planes_before_relaxing": "TiO₂, SrO at 2.0 Å", "on_the_relaxed_bare_face": "each element's outermost atom lies at a depth of 0.0 Å for O, 0.1 Å for Ti and 1.8 Å for Sr", "hse06_gap_eV": 3.34, "r2scan_rvv10_gap_without_spin_orbit_coupling_eV": 2.27, "spin_orbit_coupling_included": true, "bare_ionisation_energy_eV": 7.14, "bare_electron_affinity_eV": 3.81}, "film": {"formula": "CoAsS", "space_group": "Pca2_1", "lattice_lengths_A": [5.544, 5.55, 5.539], "face": "(010)", "cells_in_the_ending": 1, "outer_planes_before_relaxing": "S₂, Co₂ at 0.6 Å, As₂ at 1.3 Å, As₂ at 2.8 Å", "on_the_relaxed_bare_face": "each element's outermost atom lies at a depth of 0.0 Å for S, 0.7 Å for Co and 1.2 Å for As", "note": "The lattice lengths are the unstrained crystal's, and the bare levels the strained film's.", "hse06_gap_eV": 1.78, "r2scan_rvv10_gap_without_spin_orbit_coupling_eV": 1.12, "spin_orbit_coupling_included": true, "bare_ionisation_energy_eV": 6.12, "bare_electron_affinity_eV": 4.33}, "fit": "1 cell of CoAsS(010) on 2 of SrTiO₃(100), with [100] along [011], in 30.5 Å² and 98 atoms; the film is strained by −0.4% and −0.5% in the plane and +0.2% along its normal", "values": {"valence_offset_eV": 0.53, "conduction_offset_eV": -1.02, "work_of_separation_J_per_m2": 0.81, "shortest_distance_across_A": 2.63, "interface_dipole_eV": -0.49, "alignment": "straddling (type I), with the lower conduction edge in CoAsS and the higher valence edge in CoAsS"}, "standard_errors": {}, "definitions": {"valence_offset_eV": "The film's valence edge less the substrate's.", "conduction_offset_eV": "The film's conduction edge less the substrate's.", "work_of_separation_J_per_m2": "The energy to part the interface into two relaxed slabs, with the film still strained.", "shortest_distance_across_A": "The shortest distance between an atom of the substrate and one of the film.", "interface_dipole_eV": "How far joining raises the film's levels against the substrate's, from where a common vacuum level puts them."}, "search": ["the learned potential PET-MAD, with D3's dispersion, relaxed 32 placings of 2 pairs of endings, and has a work of separation of 0.93 J/m² for this one", "SrTiO₃ ends, before relaxing and in one cell of its face, in TiO₂, SrO at 2.0 Å", "CoAsS ends, before relaxing and in one cell of its face, in S₂, Co₂ at 0.6 Å, As₂ at 1.3 Å, As₂ at 2.8 Å"], "other_endings": ["in the same DFT with SrTiO₃ ending in SrO, TiO₂ at 2.0 Å, which ranks 0.17 J/m² behind: valence offset −0.57 eV, conduction offset −2.12 eV, dipole +0.96 eV and work of separation 0.65 J/m², with a bare ionisation energy of 4.59 eV for SrTiO₃ and S–Sr nearest across (its joined cell's furthest atom, of Sr, moved 0.20 Å; less sure, for a field in a slab)"], "bonding": "shortest distance across 2.63 Å (S–Ti, the film's atom first); contacts within 1.17 times their covalent radii and 0.7 Å of both atoms' shortest: S–Ti 6.6 per nm² at 2.63 Å", "structure": {"cell_A": [[3.902, 3.902, 0.0], [-3.902, 3.902, 0.0], [0.0, 0.0, 53.76]], "symbols": "Sr O Ti O O Sr O Ti O O Sr O Ti O O Sr O Ti O O Sr O Ti O O Sr O Ti O O Sr O Ti O O Sr O Ti O O Sr O Ti O O Sr O Ti O O S S Co Co As As As As Co Co S S S S Co Co As As As As Co Co S S S S Co Co As As As As Co Co S S S S Co Co As As As As Co Co S S", "substrate_atoms": 50, "positions_from_the_learned_potential_A": [[-3.9, 3.9, 6.75], [-1.95, 5.85, 6.54], [1.95, 1.95, 8.44], [-0.0, 1.95, 8.48], [-1.95, 3.9, 8.48], [-3.9, 3.9, 10.49], [-1.95, 5.85, 10.45], [1.95, 1.95, 12.38], [-0.0, 1.95, 12.38], [-1.95, 3.9, 12.38], [0.0, 0.0, 14.34], [1.95, 1.95, 14.34], [1.95, 1.95, 16.29], [-0.0, 1.95, 16.29], [-1.95, 3.9, 16.29], [0.0, 0.0, 18.24], [1.95, 1.95, 18.24], [1.91, 2.01, 20.2], [0.02, 2.08, 20.23], [-2.07, 3.88, 20.23], [-0.06, 0.06, 22.21], [-1.83, 5.94, 22.12], [1.86, 2.06, 24.02], [0.04, 2.0, 23.88], [-2.0, 3.86, 23.88], [0.0, 3.9, 6.75], [1.95, 5.85, 6.54], [-1.95, 1.95, 8.44], [-0.0, 5.85, 8.48], [1.95, 3.9, 8.48], [0.0, 3.9, 10.49], [1.95, 5.85, 10.45], [1.95, 5.85, 12.38], [-0.0, 5.85, 12.38], [1.95, 3.9, 12.38], [-0.0, 3.9, 14.34], [1.95, 5.85, 14.34], [1.95, 5.85, 16.29], [-0.0, 5.85, 16.29], [1.95, 3.9, 16.29], [-0.0, 3.9, 18.24], [1.95, 5.85, 18.24], [1.88, 5.88, 20.2], [0.02, 5.69, 20.12], [2.12, 3.89, 20.11], [-0.07, 3.95, 22.21], [1.87, 5.73, 22.12], [1.84, 5.94, 24.02], [0.04, 5.76, 24.16], [2.04, 3.86, 24.17], [-0.34, 7.16, 47.22], [0.64, 4.24, 47.22], [1.48, 6.17, 46.54], [1.63, 2.41, 46.54], [-0.37, 1.31, 46.03], [-1.31, 4.27, 46.02], [0.63, 6.22, 44.46], [1.58, 3.26, 44.46], [-0.35, 0.4, 43.76], [-0.41, 4.24, 43.76], [-1.38, 2.31, 43.17], [-2.31, 5.28, 43.16], [-0.36, 7.24, 41.72], [0.56, 4.26, 41.72], [1.56, 6.2, 41.11], [1.6, 2.34, 41.1], [-0.36, 1.29, 40.39], [-1.3, 4.26, 40.38], [0.65, 6.21, 38.94], [1.59, 3.24, 38.94], [-0.35, 0.38, 38.22], [-0.39, 4.25, 38.22], [-1.39, 2.31, 37.6], [-2.31, 5.29, 37.6], [-0.36, 7.24, 36.16], [0.56, 4.26, 36.16], [1.56, 6.2, 35.54], [1.6, 2.34, 35.54], [-0.36, 1.29, 34.82], [-1.3, 4.26, 34.82], [0.65, 6.21, 33.38], [1.59, 3.24, 33.37], [-0.35, 0.38, 32.66], [-0.39, 4.25, 32.65], [-1.39, 2.31, 32.04], [-2.31, 5.29, 32.04], [-0.36, 7.23, 30.6], [0.57, 4.26, 30.6], [1.54, 6.19, 30.0], [1.61, 2.36, 30.0], [-0.37, 1.31, 29.3], [-1.32, 4.26, 29.29], [0.63, 6.23, 27.76], [1.58, 3.27, 27.76], [-0.34, 0.46, 27.22], [-0.46, 4.24, 27.22], [-1.34, 2.3, 26.55], [-2.3, 5.24, 26.55]], "relaxed_positions_A": [[-3.9, 3.9, 6.75], [-1.95, 5.85, 6.54], [1.95, 1.95, 8.44], [-0.0, 1.95, 8.48], [-1.95, 3.9, 8.48], [-3.9, 3.9, 10.49], [-1.95, 5.85, 10.45], [1.95, 1.95, 12.38], [0.0, 1.95, 12.38], [-1.95, 3.9, 12.38], [0.0, 0.0, 14.34], [1.95, 1.95, 14.34], [1.95, 1.95, 16.29], [0.0, 1.95, 16.29], [-1.95, 3.9, 16.29], [0.0, 0.0, 18.24], [1.95, 1.95, 18.24], [1.93, 2.01, 20.18], [0.02, 2.02, 20.25], [-2.02, 3.88, 20.25], [-0.03, 0.06, 22.2], [-1.79, 5.95, 22.14], [1.9, 2.04, 24.01], [0.06, 2.01, 23.89], [-2.01, 3.84, 23.89], [0.0, 3.9, 6.75], [1.95, 5.85, 6.54], [-1.95, 1.95, 8.44], [-0.0, 5.85, 8.48], [1.95, 3.9, 8.48], [0.0, 3.9, 10.49], [1.95, 5.85, 10.45], [1.95, 5.85, 12.38], [0.0, 5.85, 12.38], [1.95, 3.9, 12.38], [0.0, 3.9, 14.34], [1.95, 5.85, 14.34], [1.95, 5.85, 16.29], [0.0, 5.85, 16.29], [1.95, 3.9, 16.29], [0.0, 3.9, 18.24], [1.95, 5.85, 18.24], [1.89, 5.87, 20.18], [0.02, 5.73, 20.12], [2.07, 3.89, 20.11], [-0.06, 3.93, 22.2], [1.85, 5.69, 22.14], [1.87, 5.9, 24.01], [0.06, 5.67, 24.26], [2.14, 3.84, 24.26], [-0.42, 7.23, 47.19], [0.57, 4.31, 47.19], [1.41, 6.25, 46.5], [1.56, 2.49, 46.5], [-0.44, 1.39, 45.99], [-1.38, 4.34, 45.98], [0.56, 6.29, 44.43], [1.51, 3.34, 44.43], [-0.42, 0.48, 43.72], [-0.48, 4.32, 43.72], [-1.45, 2.38, 43.13], [-2.39, 5.35, 43.13], [-0.44, 7.31, 41.69], [0.49, 4.33, 41.68], [1.49, 6.27, 41.07], [1.53, 2.41, 41.07], [-0.43, 1.37, 40.35], [-1.37, 4.33, 40.35], [0.58, 6.28, 38.9], [1.52, 3.31, 38.9], [-0.42, 0.46, 38.18], [-0.46, 4.32, 38.18], [-1.46, 2.38, 37.57], [-2.38, 5.36, 37.57], [-0.44, 7.31, 36.12], [0.49, 4.33, 36.12], [1.49, 6.27, 35.51], [1.53, 2.41, 35.51], [-0.43, 1.37, 34.79], [-1.37, 4.33, 34.79], [0.58, 6.28, 33.34], [1.52, 3.31, 33.34], [-0.42, 0.46, 32.62], [-0.46, 4.32, 32.62], [-1.46, 2.38, 32.0], [-2.38, 5.36, 32.0], [-0.43, 7.31, 30.56], [0.49, 4.33, 30.56], [1.48, 6.27, 29.93], [1.53, 2.42, 29.93], [-0.44, 1.37, 29.25], [-1.38, 4.34, 29.25], [0.58, 6.29, 27.72], [1.52, 3.32, 27.72], [-0.41, 0.5, 27.15], [-0.5, 4.31, 27.15], [-1.38, 2.35, 26.53], [-2.35, 5.28, 26.53]], "largest_force_eV_per_A": 0.028}, "run_times": ["structure search with the learned potential PET-MAD and D3 (98 atoms): 293 s on 16 vCPUs (Intel Xeon).", "r²SCAN+rVV10 potentials and edges of a bulk crystal in our DFT code, 2 runs (5 to 12 atoms): 4 to 11 s each on 16 vCPUs (AMD EPYC, Intel Xeon).", "HSE06 band edges of a bulk crystal in our DFT code, 2 runs (5 to 12 atoms): 5 to 16 s each on 16 vCPUs (AMD EPYC, Intel Xeon).", "r²SCAN+rVV10 relaxation of a slab in our DFT code, 5 runs (48 to 98 atoms): 43 to 731 s each on 16 vCPUs (AMD EPYC, Intel Xeon).", "r²SCAN+rVV10 single point of a slab in our DFT code, 5 runs (48 to 98 atoms): 17 to 133 s each on 16 vCPUs (AMD EPYC)."]}